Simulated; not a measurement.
{"material": "R3m Sb₂TeSe₂(0001) on I4/mmm CsAuCl₃(112)", "family": "junctions of semiconductors and insulators", "design": {"substrate": "CsAuCl3", "film": "Sb2TeSe2", "fit": 1}, "method": "One abrupt interface between two stoichiometric slabs in vacuum, at 0 K, with the film strained to the substrate. Indices are on the axes of each space group's standard setting. Each crystal was relaxed beforehand in r²SCAN+rVV10 in VASP. The learned potential PET-MAD ranked its faces and endings, and with D3 chose the arrangement, and but for magnetic metals and some other magnets set the film's thinning and inner displacements and each slab's far face, which DFT holds as they are. r²SCAN+rVV10 in our DFT code (PAW, 480 eV, dipole correction) relaxed up to 6 Å on each side of the interface, and the same atoms of each slab alone, for up to three pairs of endings. The values are those of the pair with the highest work of separation less the cost of its two cuts, which is the potential's less what the bare slabs gain in DFT. Band edges are those of the unstrained bulk crystals in HSE06, plus any spin–orbit shift, lined up by the atoms' potentials in each slab's middle, and followed to the interface along any field there. The spin–orbit shifts of Sb₂TeSe₂ are HSE06's own, on that build. They're how far the whole zone's edges move, against the mean potential, when the coupling is turned on. The spin–orbit shifts of CsAuCl₃ are from r²SCAN in VASP.", "check_against_measurements": {"summary": "The valence offsets were compared with published measurements on 103 pairs, whatever face was measured, and the conduction offsets on 40, many of them derived from measured gaps. They were 0.91 and 0.93 eV off (root mean square). Half of the valence offsets were within 0.38 eV, but 19 missed by over 1 eV, and the worst by 3.9 eV. Sorted afterwards, those with a face that is said to be made neutral by a partly filled plane, or with a warning of a field, did no better than predicting no change, and those with a gap of over 6 eV were about 1.2 eV off. The work and the dipole are unchecked. About a fifth of the library was added after this comparison: most of its magnets, ordered alloys and semimetals, every crystal of over 24 atoms, and those with Pr, Nd or a noble gas.", "properties": {"valence offset": {"bar": "missed, with a mean error in a change of 0.92 eV, against a bar of 0.35 and 1.76 for predicting no change", "least_change_taken_as_resolved": "0.95 eV"}, "conduction offset": {"bar": "missed, with a mean error in a change of 0.70 eV, against a bar of 0.35 and 1.42 for predicting no change", "least_change_taken_as_resolved": "0.95 eV"}}}, "known_limit": "Our DFT code often warns that a k-mesh, which is shifted off Γ, lacks the crystal's symmetry. For 107 bulk crystals with that warning, the HSE06 gaps were within 0.1 eV of VASP's. Its effect on the slabs is untested.", "warnings": ["Nothing tests how far the two crystals would react in time, or whether this interface could be grown. Other faces, endings or oxygen contents can give very different values."], "caution": "Some of these results are doubtful; see the notes after them.", "substrate": {"formula": "CsAuCl3", "space_group": "I4/mmm", "lattice_lengths_A": [7.327, 7.327, 10.779], "face": "(112)", "cells_in_the_ending": 1, "outer_planes_before_relaxing": "Cl₂, Cs₂Au₂Cl₂ at 1.7 Å", "on_the_relaxed_bare_face": "each element's outermost atom lies at a depth of 0.0 Å for Cl, 1.5 Å for Au and 1.7 Å for Cs", "hse06_gap_eV": 0.84, "r2scan_rvv10_gap_without_spin_orbit_coupling_eV": 0.47, "spin_orbit_coupling_included": true, "bare_ionisation_energy_eV": 6.47, "bare_electron_affinity_eV": 5.63}, "film": {"formula": "Sb2TeSe2", "space_group": "R3m", "lattice_lengths_A": [4.113, 4.113, 29.757], "face": "(0001)", "cells_in_the_ending": 1, "outer_planes_before_relaxing": "Te, Sb at 1.8 Å", "on_the_relaxed_bare_face": "each element's outermost atom lies at a depth of 0.0 Å for Te, 1.7 Å for Sb and 3.5 Å for Se", "note": "The lattice lengths are the unstrained crystal's, and the bare levels the strained film's.", "hse06_gap_eV": 0.33, "r2scan_rvv10_gap_without_spin_orbit_coupling_eV": 0.57, "spin_orbit_coupling_included": true, "bare_ionisation_energy_eV": 4.99, "bare_electron_affinity_eV": 4.65}, "fit": "10 cells of Sb₂TeSe₂(0001) on 2 of CsAuCl₃(112), with [10-10] along [11-1], in 154.9 Å² and 270 atoms; the film is strained by +4.9% and +0.8% in the plane and −2.8% along its normal", "values": {"valence_offset_eV": 0.62, "conduction_offset_eV": 0.11, "work_of_separation_J_per_m2": 0.22, "shortest_distance_across_A": 3.26, "interface_dipole_eV": -0.87, "alignment": "between types I and II, as the two conduction edges are nearly level"}, "standard_errors": {"valence_offset_eV": 0.2, "conduction_offset_eV": 0.2, "interface_dipole_eV": 0.2}, "definitions": {"valence_offset_eV": "The film's valence edge less the substrate's.", "conduction_offset_eV": "The film's conduction edge less the substrate's.", "work_of_separation_J_per_m2": "The energy to part the interface into two relaxed slabs, with the film still strained.", "shortest_distance_across_A": "The shortest distance between an atom of the substrate and one of the film.", "interface_dipole_eV": "How far joining raises the film's levels against the substrate's, from where a common vacuum level puts them.", "standard_errors": "Rough allowances for tied endings, a field in a slab, charge in r²SCAN's bands or a semimetal's gap on the k-mesh. They aren't statistical, and leave out the method's own error."}, "search": ["the learned potential PET-MAD, with D3's dispersion, relaxed 32 placings, and has a work of separation of 0.23 J/m² for this one", "CsAuCl₃ ends, before relaxing and in one cell of its face, in Cl₂, Cs₂Au₂Cl₂ at 1.7 Å", "Sb₂TeSe₂ ends, before relaxing and in one cell of its face, in Te, Sb at 1.8 Å"], "other_endings": [], "bonding": "shortest distance across 3.26 Å (Te–Cl, the film's atom first); contacts within 1.17 times their covalent radii and 0.7 Å of both atoms' shortest: Te–Cs 1.3 per nm² at 4.30–4.31 Å", "structure": {"cell_A": [[7.476, 0.0, 0.0], [0.0, 20.723, 0.0], [0.0, 0.0, 64.0]], "symbols": "Cl Cl Cs Cs Au Au Cl Cl Cl Cl Cl Cl Cs Cs Au Au Cl Cl Cl Cl Cl Cl Cs Cs Au Au Cl Cl Cl Cl Cl Cl Cs Cs Au Au Cl Cl Cl Cl Cl Cl Cs Cs Au Au Cl Cl Cl Cl Cl Cl Cs Cs Au Au Cl Cl Cl Cl Cl Cl Cs Cs Au Au Cl Cl Cl Cl Cl Cl Cs Cs Au Au Cl Cl Cl Cl Cl Cl Cs Cs Au Au Cl Cl Cl Cl Cl Cl Cs Cs Au Au Cl Cl Cl Cl Cl Cl Cs Cs Au Au Cl Cl Cl Cl Cl Cl Cs Cs Au Au Cl Cl Cl Cl Se Sb Se Sb Te Se Sb Se Sb Te Se Sb Se Sb Te Se Sb Se Sb Te Se Sb Se Sb Te Se Sb Se Sb Te Se Sb Se Sb Te Se Sb Se Sb Te Se Sb Se Sb Te Se Sb Se Sb Te Se Sb Se Sb Te Se Sb Se Sb Te Se Sb Se Sb Te Se Sb Se Sb Te Se Sb Se Sb Te Se Sb Se Sb Te Se Sb Se Sb Te Se Sb Se Sb Te Se Sb Se Sb Te Se Sb Se Sb Te Se Sb Se Sb Te Se Sb Se Sb Te Se Sb Se Sb Te Se Sb Se Sb Te Se Sb Se Sb Te Se Sb Se Sb Te Se Sb Se Sb Te Se Sb Se Sb Te Se Sb Se Sb Te Se Sb Se Sb Te", "substrate_atoms": 120, "positions_from_the_learned_potential_A": [[2.5, 20.72, 6.82], [6.34, 5.17, 6.8], [0.66, 2.61, 8.53], [0.66, 7.75, 8.53], [4.56, 5.18, 8.26], [4.32, 20.72, 8.29], [4.38, 7.99, 8.3], [4.38, 2.37, 8.29], [2.78, 5.18, 9.74], [6.05, 0.0, 9.87], [6.42, 5.18, 10.48], [2.25, 20.72, 10.55], [4.33, 7.77, 12.15], [4.33, 2.59, 12.15], [0.59, -0.0, 12.15], [0.59, 5.18, 12.15], [0.59, 2.83, 12.15], [0.59, 7.53, 12.15], [6.4, -0.0, 13.75], [2.22, 5.18, 13.84], [2.55, -0.0, 14.19], [5.85, 5.18, 14.28], [0.44, 2.59, 15.88], [0.44, 7.77, 15.88], [4.18, 5.18, 15.88], [4.18, -0.0, 15.88], [4.18, 8.01, 15.88], [4.18, 2.35, 15.88], [2.51, 5.18, 17.49], [5.81, -0.0, 17.58], [6.14, 5.18, 17.92], [1.96, -0.0, 18.02], [4.03, 7.77, 19.62], [4.03, 2.59, 19.62], [0.3, -0.0, 19.62], [0.3, 5.18, 19.62], [0.3, 2.83, 19.62], [0.3, 7.53, 19.62], [6.1, -0.0, 21.22], [1.93, 5.18, 21.31], [2.26, -0.0, 21.66], [5.55, 5.18, 21.75], [0.18, 2.59, 23.38], [0.18, 7.77, 23.36], [3.96, 5.18, 23.42], [3.88, 0.0, 23.34], [3.89, 7.99, 23.34], [3.89, 2.37, 23.34], [2.27, 5.18, 25.0], [5.56, 20.72, 24.99], [5.97, 5.18, 25.74], [1.78, 0.03, 25.82], [3.91, 7.79, 26.9], [3.9, 2.59, 26.9], [7.46, 0.0, 27.27], [0.25, 5.19, 27.32], [0.16, 2.8, 27.38], [0.16, 7.57, 27.37], [5.56, 10.42, 28.59], [2.23, 5.19, 28.64], [2.5, 10.36, 6.82], [6.34, 15.54, 6.8], [0.66, 12.97, 8.53], [0.66, 18.11, 8.53], [4.56, 15.54, 8.26], [4.32, 10.36, 8.29], [4.38, 18.35, 8.3], [4.38, 12.73, 8.29], [2.78, 15.54, 9.74], [6.05, 10.36, 9.87], [6.42, 15.54, 10.48], [2.25, 10.36, 10.55], [4.33, 18.13, 12.15], [4.33, 12.95, 12.15], [0.59, 10.36, 12.15], [0.59, 15.54, 12.15], [0.59, 13.19, 12.15], [0.59, 17.89, 12.15], [6.4, 10.36, 13.75], [2.22, 15.54, 13.84], [2.55, 10.36, 14.19], [5.85, 15.54, 14.28], [0.44, 12.95, 15.88], [0.44, 18.13, 15.88], [4.18, 15.54, 15.88], [4.18, 10.36, 15.88], [4.18, 18.37, 15.88], [4.18, 12.71, 15.88], [2.51, 15.54, 17.49], [5.81, 10.36, 17.58], [6.14, 15.54, 17.92], [1.96, 10.36, 18.02], [4.03, 18.13, 19.62], [4.03, 12.95, 19.62], [0.3, 10.36, 19.62], [0.3, 15.54, 19.62], [0.3, 13.19, 19.62], [0.3, 17.89, 19.62], [6.1, 10.36, 21.22], [1.93, 15.54, 21.31], [2.26, 10.36, 21.66], [5.55, 15.54, 21.75], [0.15, 12.95, 23.35], [0.16, 18.14, 23.36], [3.9, 15.54, 23.37], [3.88, 10.36, 23.34], [3.86, 18.36, 23.34], [3.86, 12.73, 23.34], [2.2, 15.54, 24.95], [5.57, 10.37, 24.99], [5.82, 15.55, 25.56], [1.8, 10.34, 25.83], [3.77, 18.12, 26.89], [3.8, 12.98, 26.9], [7.47, 10.36, 27.28], [0.04, 15.55, 27.18], [0.01, 13.17, 27.19], [0.02, 17.93, 27.18], [5.56, 20.66, 28.59], [1.89, 15.55, 28.65], [6.42, 19.66, 57.2], [5.18, 1.01, 55.76], [0.14, 1.01, 53.97], [6.34, 19.66, 52.18], [1.33, 19.66, 50.46], [0.15, 1.01, 47.54], [6.37, 19.66, 46.09], [1.36, 19.66, 44.33], [0.11, 1.01, 42.54], [6.31, 19.66, 40.82], [1.39, 19.66, 37.9], [0.14, 1.01, 36.45], [6.3, 19.66, 34.74], [1.3, 3.08, 32.86], [0.07, 1.04, 31.18], [6.42, 3.08, 57.2], [5.18, 5.15, 55.76], [0.14, 5.16, 53.97], [6.34, 3.08, 52.18], [1.33, 3.08, 50.46], [0.15, 5.15, 47.54], [6.37, 3.08, 46.09], [1.36, 3.08, 44.33], [0.11, 5.15, 42.54], [6.31, 3.08, 40.82], [1.39, 3.08, 37.9], [0.14, 5.15, 36.45], [6.31, 3.08, 34.68], [1.3, 7.24, 32.86], [7.44, 5.16, 31.18], [2.68, 1.01, 57.2], [1.44, 3.08, 55.76], [3.87, 3.08, 53.97], [2.6, 1.01, 52.18], [5.06, 1.01, 50.46], [3.88, 3.08, 47.54], [2.63, 1.01, 46.09], [5.1, 1.01, 44.33], [3.85, 3.08, 42.54], [2.57, 1.01, 40.82], [5.13, 1.01, 37.9], [3.88, 3.08, 36.45], [2.58, 1.02, 34.69], [5.07, 5.16, 32.88], [3.78, 3.06, 31.17], [6.42, 7.23, 57.2], [5.18, 9.3, 55.76], [0.14, 9.3, 53.97], [6.34, 7.22, 52.18], [1.33, 7.23, 50.46], [0.15, 9.3, 47.54], [6.37, 7.23, 46.09], [1.36, 7.23, 44.33], [0.11, 9.3, 42.54], [6.31, 7.23, 40.82], [1.39, 7.23, 37.9], [0.14, 9.3, 36.45], [6.31, 7.24, 34.68], [1.3, 11.38, 32.9], [0.07, 9.28, 31.18], [2.68, 5.15, 57.2], [1.44, 7.22, 55.76], [3.87, 7.23, 53.97], [2.6, 5.15, 52.18], [5.06, 5.15, 50.46], [3.88, 7.23, 47.54], [2.63, 5.15, 46.09], [5.1, 5.15, 44.33], [3.85, 7.22, 42.54], [2.57, 5.15, 40.82], [5.13, 5.15, 37.9], [3.88, 7.23, 36.45], [2.57, 5.16, 34.76], [5.06, 9.3, 32.85], [3.79, 7.25, 31.18], [6.42, 11.37, 57.2], [5.18, 13.44, 55.76], [0.14, 13.44, 53.97], [6.34, 11.37, 52.18], [1.33, 11.37, 50.46], [0.15, 13.44, 47.54], [6.37, 11.37, 46.09], [1.36, 11.37, 44.33], [0.11, 13.44, 42.54], [6.31, 11.37, 40.82], [1.39, 11.37, 37.9], [0.14, 13.44, 36.45], [6.3, 11.37, 34.74], [1.31, 15.52, 32.83], [0.01, 13.43, 31.16], [2.68, 9.3, 57.2], [1.44, 11.37, 55.76], [3.87, 11.37, 53.97], [2.6, 9.3, 52.18], [5.06, 9.3, 50.46], [3.88, 11.37, 47.54], [2.63, 9.3, 46.09], [5.1, 9.3, 44.33], [3.85, 11.37, 42.54], [2.57, 9.3, 40.82], [5.13, 9.3, 37.9], [3.88, 11.37, 36.45], [2.58, 9.29, 34.69], [5.08, 13.44, 32.91], [3.7, 11.4, 31.21], [6.42, 15.51, 57.2], [5.18, 17.59, 55.76], [0.14, 17.59, 53.97], [6.34, 15.51, 52.18], [1.33, 15.51, 50.46], [0.15, 17.59, 47.54], [6.37, 15.52, 46.09], [1.36, 15.51, 44.33], [0.11, 17.59, 42.54], [6.31, 15.51, 40.82], [1.39, 15.52, 37.9], [0.14, 17.59, 36.45], [6.33, 15.52, 34.68], [1.3, 19.67, 32.9], [0.01, 17.61, 31.17], [2.68, 13.44, 57.2], [1.44, 15.51, 55.76], [3.87, 15.52, 53.97], [2.6, 13.44, 52.18], [5.06, 13.44, 50.46], [3.88, 15.52, 47.54], [2.63, 13.44, 46.09], [5.1, 13.44, 44.33], [3.85, 15.51, 42.54], [2.57, 13.44, 40.82], [5.13, 13.44, 37.9], [3.88, 15.52, 36.45], [2.57, 13.45, 34.7], [5.08, 17.6, 32.91], [3.85, 15.52, 31.21], [2.68, 17.59, 57.2], [1.44, 19.66, 55.76], [3.87, 19.66, 53.97], [2.6, 17.59, 52.18], [5.06, 17.59, 50.46], [3.88, 19.66, 47.54], [2.63, 17.59, 46.09], [5.1, 17.59, 44.33], [3.85, 19.66, 42.54], [2.57, 17.59, 40.82], [5.13, 17.59, 37.9], [3.88, 19.66, 36.45], [2.57, 17.58, 34.7], [5.06, 1.02, 32.85], [3.69, 19.64, 31.22]], "relaxed_positions_A": [[2.5, 20.72, 6.82], [6.34, 5.17, 6.8], [0.66, 2.61, 8.53], [0.66, 7.75, 8.53], [4.56, 5.18, 8.26], [4.32, 20.72, 8.29], [4.38, 7.99, 8.3], [4.38, 2.37, 8.29], [2.78, 5.18, 9.74], [6.05, 0.0, 9.87], [6.42, 5.18, 10.48], [2.25, 20.72, 10.55], [4.33, 7.77, 12.15], [4.33, 2.59, 12.15], [0.59, 0.0, 12.15], [0.59, 5.18, 12.15], [0.59, 2.83, 12.15], [0.59, 7.53, 12.15], [6.4, 0.0, 13.75], [2.22, 5.18, 13.84], [2.55, 0.0, 14.19], [5.85, 5.18, 14.28], [0.44, 2.59, 15.88], [0.44, 7.77, 15.88], [4.18, 5.18, 15.88], [4.18, 0.0, 15.88], [4.18, 8.01, 15.88], [4.18, 2.35, 15.88], [2.51, 5.18, 17.49], [5.81, 0.0, 17.58], [6.14, 5.18, 17.92], [1.96, 0.0, 18.02], [4.03, 7.77, 19.62], [4.03, 2.59, 19.62], [0.3, 0.0, 19.62], [0.3, 5.18, 19.62], [0.3, 2.83, 19.62], [0.3, 7.53, 19.62], [6.1, 0.0, 21.22], [1.93, 5.18, 21.31], [2.26, 0.0, 21.66], [5.55, 5.18, 21.75], [0.18, 2.6, 23.38], [0.18, 7.76, 23.37], [3.94, 5.18, 23.39], [3.89, -0.0, 23.33], [3.89, 8.0, 23.33], [3.89, 2.36, 23.33], [2.27, 5.18, 24.97], [5.56, 20.71, 24.97], [5.96, 5.18, 25.73], [1.78, 0.02, 25.78], [3.9, 7.79, 26.92], [3.89, 2.58, 26.92], [7.45, 0.0, 27.22], [0.26, 5.18, 27.28], [0.17, 2.81, 27.32], [0.18, 7.56, 27.31], [5.58, 10.42, 28.55], [2.2, 5.18, 28.6], [2.5, 10.36, 6.82], [6.34, 15.54, 6.8], [0.66, 12.97, 8.53], [0.66, 18.11, 8.53], [4.56, 15.54, 8.26], [4.32, 10.36, 8.29], [4.38, 18.35, 8.3], [4.38, 12.73, 8.29], [2.78, 15.54, 9.74], [6.05, 10.36, 9.87], [6.42, 15.54, 10.48], [2.25, 10.36, 10.55], [4.33, 18.13, 12.15], [4.33, 12.95, 12.15], [0.59, 10.36, 12.15], [0.59, 15.54, 12.15], [0.59, 13.19, 12.15], [0.59, 17.89, 12.15], [6.4, 10.36, 13.75], [2.22, 15.54, 13.84], [2.55, 10.36, 14.19], [5.85, 15.54, 14.28], [0.44, 12.95, 15.88], [0.44, 18.13, 15.88], [4.18, 15.54, 15.88], [4.18, 10.36, 15.88], [4.18, 18.37, 15.88], [4.18, 12.71, 15.88], [2.51, 15.54, 17.49], [5.81, 10.36, 17.58], [6.14, 15.54, 17.92], [1.96, 10.36, 18.02], [4.03, 18.13, 19.62], [4.03, 12.95, 19.62], [0.3, 10.36, 19.62], [0.3, 15.54, 19.62], [0.3, 13.19, 19.62], [0.3, 17.89, 19.62], [6.1, 10.36, 21.22], [1.93, 15.54, 21.31], [2.26, 10.36, 21.66], [5.55, 15.54, 21.75], [0.15, 12.95, 23.35], [0.16, 18.14, 23.35], [3.89, 15.54, 23.36], [3.89, 10.36, 23.33], [3.87, 18.36, 23.33], [3.87, 12.72, 23.33], [2.2, 15.54, 24.93], [5.57, 10.37, 24.97], [5.82, 15.55, 25.54], [1.79, 10.35, 25.78], [3.78, 18.11, 26.92], [3.79, 12.98, 26.93], [7.46, 10.36, 27.21], [0.07, 15.54, 27.13], [0.03, 13.18, 27.14], [0.04, 17.91, 27.14], [5.57, 20.67, 28.55], [1.88, 15.54, 28.62], [6.41, 19.66, 57.24], [5.17, 1.01, 55.8], [0.13, 1.02, 54.01], [6.33, 19.66, 52.22], [1.32, 19.66, 50.5], [0.14, 1.01, 47.58], [6.37, 19.66, 46.13], [1.36, 19.66, 44.37], [0.1, 1.01, 42.58], [6.3, 19.66, 40.86], [1.38, 19.66, 37.94], [0.14, 1.01, 36.49], [6.29, 19.67, 34.74], [1.3, 3.08, 32.9], [0.07, 1.04, 31.19], [6.41, 3.08, 57.24], [5.17, 5.16, 55.8], [0.13, 5.16, 54.01], [6.33, 3.08, 52.22], [1.32, 3.08, 50.5], [0.14, 5.16, 47.58], [6.37, 3.09, 46.13], [1.36, 3.08, 44.37], [0.1, 5.16, 42.58], [6.3, 3.08, 40.86], [1.38, 3.09, 37.94], [0.14, 5.16, 36.49], [6.3, 3.08, 34.69], [1.3, 7.24, 32.9], [7.43, 5.16, 31.2], [2.68, 1.01, 57.24], [1.43, 3.08, 55.8], [3.87, 3.09, 54.01], [2.59, 1.01, 52.22], [5.06, 1.01, 50.5], [3.88, 3.09, 47.58], [2.63, 1.01, 46.13], [5.09, 1.01, 44.37], [3.84, 3.08, 42.58], [2.57, 1.01, 40.86], [5.12, 1.01, 37.94], [3.87, 3.09, 36.49], [2.57, 1.02, 34.7], [5.06, 5.16, 32.92], [3.78, 3.07, 31.19], [6.41, 7.23, 57.24], [5.17, 9.3, 55.8], [0.13, 9.3, 54.01], [6.33, 7.23, 52.22], [1.32, 7.23, 50.5], [0.14, 9.3, 47.58], [6.37, 7.23, 46.13], [1.36, 7.23, 44.37], [0.1, 9.3, 42.58], [6.3, 7.23, 40.86], [1.38, 7.23, 37.94], [0.14, 9.3, 36.49], [6.3, 7.24, 34.69], [1.3, 11.37, 32.92], [0.07, 9.28, 31.19], [2.68, 5.16, 57.24], [1.43, 7.23, 55.8], [3.87, 7.23, 54.01], [2.59, 5.16, 52.22], [5.06, 5.16, 50.5], [3.88, 7.23, 47.58], [2.63, 5.16, 46.13], [5.09, 5.16, 44.37], [3.84, 7.23, 42.58], [2.57, 5.16, 40.86], [5.12, 5.16, 37.94], [3.87, 7.23, 36.49], [2.56, 5.16, 34.77], [5.06, 9.3, 32.89], [3.78, 7.24, 31.19], [6.41, 11.37, 57.24], [5.17, 13.44, 55.8], [0.13, 13.45, 54.01], [6.33, 11.37, 52.22], [1.32, 11.37, 50.5], [0.14, 13.45, 47.58], [6.37, 11.37, 46.13], [1.36, 11.37, 44.37], [0.1, 13.44, 42.58], [6.3, 11.37, 40.86], [1.38, 11.37, 37.94], [0.14, 13.45, 36.49], [6.29, 11.37, 34.74], [1.29, 15.52, 32.87], [0.0, 13.42, 31.17], [2.68, 9.3, 57.24], [1.43, 11.37, 55.8], [3.87, 11.38, 54.01], [2.59, 9.3, 52.22], [5.06, 9.3, 50.5], [3.88, 11.37, 47.58], [2.63, 9.3, 46.13], [5.09, 9.3, 44.37], [3.84, 11.37, 42.58], [2.57, 9.3, 40.86], [5.12, 9.3, 37.94], [3.87, 11.37, 36.49], [2.57, 9.29, 34.7], [5.07, 13.44, 32.94], [3.71, 11.4, 31.22], [6.41, 15.52, 57.24], [5.17, 17.59, 55.8], [0.13, 17.59, 54.01], [6.33, 15.52, 52.22], [1.32, 15.52, 50.5], [0.14, 17.59, 47.58], [6.37, 15.52, 46.13], [1.36, 15.52, 44.37], [0.1, 17.59, 42.58], [6.3, 15.52, 40.86], [1.38, 15.52, 37.94], [0.14, 17.59, 36.49], [6.32, 15.52, 34.7], [1.3, 19.66, 32.92], [0.0, 17.61, 31.18], [2.68, 13.45, 57.24], [1.43, 15.52, 55.8], [3.87, 15.52, 54.01], [2.59, 13.44, 52.22], [5.06, 13.45, 50.5], [3.88, 15.52, 47.58], [2.63, 13.45, 46.13], [5.09, 13.45, 44.37], [3.84, 15.52, 42.58], [2.57, 13.45, 40.86], [5.12, 13.45, 37.94], [3.87, 15.52, 36.49], [2.56, 13.46, 34.72], [5.07, 17.6, 32.94], [3.83, 15.52, 31.23], [2.68, 17.59, 57.24], [1.43, 19.66, 55.8], [3.87, 19.67, 54.01], [2.59, 17.59, 52.22], [5.06, 17.59, 50.5], [3.88, 19.66, 47.58], [2.63, 17.59, 46.13], [5.09, 17.59, 44.37], [3.84, 19.66, 42.58], [2.57, 17.59, 40.86], [5.12, 17.59, 37.94], [3.87, 19.66, 36.49], [2.56, 17.58, 34.72], [5.06, 1.02, 32.89], [3.71, 19.64, 31.21]], "largest_force_eV_per_A": 0.039}, "notes_on_the_results": {"warnings": ["The slab of Sb₂TeSe₂ carries a field, by which its levels are put 0.31 eV lower at the interface than in its middle. The values are less sure for that.", "Alone, the slab of Sb₂TeSe₂ has states deep in its gap, as a face that isn't fully reconstructed does. Its bare levels, the dipole and the work may therefore be far from a real surface's, and so may the line-up where the crystals hardly bond.", "Spin–orbit coupling may close or invert Sb₂TeSe₂'s gap, so its edges may be out by a few tenths of an eV.", "In r²SCAN's narrower gaps the two crystals' bands overlap, so charge that passes between them may make the offsets too small.", "The comparison with measurements had no search of the whole zone, and took every spin–orbit shift from r²SCAN, so it doesn't test how the edges of Sb₂TeSe₂ are found here."]}, "run_times": ["structure search with the learned potential PET-MAD and D3 (270 atoms): 306 s on 16 vCPUs (AMD EPYC).", "r²SCAN+rVV10 potentials and edges of a bulk crystal in our DFT code, 2 runs (5 to 10 atoms): 6 to 8 s each on 16 vCPUs (AMD EPYC).", "HSE06 band edges of a bulk crystal in our DFT code, 2 runs (5 to 10 atoms): 12 to 21 s each on 16 vCPUs (AMD EPYC, Intel Xeon).", "r²SCAN+rVV10 relaxation of a slab in our DFT code (270 atoms): 588 s on 60 vCPUs (Intel Xeon).", "r²SCAN+rVV10 single point of a slab in our DFT code (270 atoms): 660 s on 60 vCPUs (Intel Xeon).", "r²SCAN+rVV10 relaxation of a slab in our DFT code, 2 runs (120 to 150 atoms): 287 to 395 s each on 16 vCPUs (Intel Xeon).", "r²SCAN+rVV10 single point of a slab in our DFT code, 2 runs (120 to 150 atoms): 237 to 495 s each on 16 vCPUs (Intel Xeon).", "r²SCAN+rVV10 relaxation of a slab in our DFT code, with no result as it stopped with an error, 2 runs: 377 to 516 s each on 16 vCPUs (Intel Xeon).", "HSE06 band edges of CsAuCl₃, at listed points and over the zone, in our DFT code (10 atoms): 43 s on 16 vCPUs (AMD EPYC).", "HSE06 band edges of Sb₂TeSe₂, at listed points and over the zone, in our DFT code (5 atoms): 22 s on 16 vCPUs (Intel Xeon).", "HSE06 band edges of Sb₂TeSe₂ over the zone, without and with spin–orbit coupling, each started from r²SCAN, in our DFT code (5 atoms): 251 s on 16 vCPUs (Intel Xeon)."]}